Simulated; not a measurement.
{"formula": "SrAl", "space_group": "Pmmn", "property": "Bader charges", "method": {"name": "r²SCAN, with Bader's analysis of the density", "program": "our DFT code", "known_error": "In our tests on over 100 crystals, our DFT code's and VASP's mean charges of an element differed by 0.01 e in the median, and by about 0.3 e at most, in perchlorates, where our DFT code's match a calculation with all the electrons."}, "notes": ["Sites are numbered by element in the order of the structure's list, and are given only where an element's atoms differ by 0.05 e or more.", "A Bader charge is not an oxidation state: in a salt it's usually smaller, and in an alloy it also counts how the atoms share the space.", "Our own script averages the atoms' charges, and gives any maximum of the density on a bond between two like atoms of a non-metal or metalloid to those atoms.", "Electrons between the atoms, as in an electride, count as an atom's unless the density has a maximum there."], "caution": "The crystal's structure or ground state is in some doubt; see the notes after the results.", "values": {"mean_charges_e": {"Sr": 1.16, "Al": -1.16}, "charges_of_unlike_sites_e": {"Sr1": 1.11, "Sr2": 1.15, "Sr3": 1.18, "Al1": -1.74, "Al2": -1.32, "Al3": -0.7}, "mean_basin_volumes_Å3": {"Sr": 24.4, "Al": 36.3}}, "structure": {"origin_choice": 2, "cell": {"a": 5.892, "b": 9.986, "c": 10.314}, "sites": [["Sr", "2a", 0.25, 0.25, -0.0009], ["Sr", "4e", 0.25, 0.0656, 0.4164], ["Sr", "4e", 0.25, 0.5514, 0.8125], ["Al", "2b", 0.25, 0.75, 0.5407], ["Al", "4e", 0.25, 0.6132, 0.135], ["Al", "4f", 0.0052, 0.25, 0.6847]], "relaxed_in": "r²SCAN", "starting_structure": "a guess, made by putting other elements into another crystal's structure, and relaxing or resizing it with learned potentials"}, "ground_state": {"method": "r²SCAN", "program": "our DFT code", "energy_above_hull_meV_per_atom": 15, "magnetic_order": "ferromagnetic", "kind_of_order_is_decided_in_this_method": false}, "notes_on_the_results": {"notes": ["The remaining notes are on the crystal's structure and ground state.", "Learned potentials relaxed some other structures of this formula and put them higher, and DFT didn't calculate them, so one may still be lower.", "The magnetic order is undecided, since a rougher run with opposed spins, which are slight within the atomic spheres, ended near or below parallel spins and wasn't followed up. DFT often gives a metal weak moments that the real one lacks, so this one's may not be real."]}, "run_times": {"this_property": ["Our DFT code, r²SCAN single point with Bader charges, 2 runs (20 atoms, 160 k-points, spin-polarised): 2.1 to 2.2 min each on 16 vCPUs (AMD EPYC)."]}}